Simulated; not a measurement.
{"material": "I4/mmm ZrAl₃(001) on R-3m CuAlO₂(01-12)", "family": "metals on semiconductors and insulators", "design": {"substrate": "CuAlO2", "film": "ZrAl3", "fit": 1}, "method": "One abrupt interface between two stoichiometric slabs in vacuum, at 0 K, with the film strained to the substrate. Indices are on the axes of each space group's standard setting. Each crystal was relaxed beforehand in r²SCAN+rVV10 in VASP. The learned potential PET-MAD ranked its faces and endings, and with D3 chose the arrangement, and but for magnetic metals and some other magnets set the film's thinning and inner displacements and each slab's far face, which DFT holds as they are. r²SCAN+rVV10 in our DFT code (PAW, 480 eV, dipole correction) relaxed up to 6 Å on each side of the interface, and the same atoms of each slab alone, for up to three pairs of endings. The values are those of the pair with the highest work of separation less the cost of its two cuts, which is the potential's less what the bare slabs gain in DFT. Band edges are those of the unstrained bulk crystals in HSE06, plus any spin–orbit shift from r²SCAN in VASP, lined up by the atoms' potentials in each slab's middle, and followed to the interface along any field there.", "check_against_measurements": {"summary": "The barriers were compared with published measurements on 249 pairs, whatever face was measured and with a pair's two barriers related by its measured gap, and were 0.45 eV off for electrons and 0.53 for holes (root mean square), with the largest misses on wide gaps. Their differences between two substrates under one metal beat predicting none, though for electrons only narrowly without the gaps of over 5 eV, but those between two metals on one substrate didn't: they were 0.44 eV off against 0.38, though 70% of those measured at 0.2 eV or more had the right sign. The works were compared with those of 62 pairs, mostly from liquid drops on ceramics or glass and then raised by 28% (the median by which the solid metals' calculated surface energies exceed their liquids' measured surface tensions), and were 0.76 J/m² too high on average, most of all on nitrides, SiC and diamond, and their differences were worse than predicting none (1.04 against 0.54 J/m²). The dipole is unchecked. Where two metals' barriers were calculated to differ by 0.65 eV or more, the measured difference was typically a third of that, so a ranking of metals is the calculation's, and may not hold in real contacts. The 25 electron barriers that were calculated at 0.6 eV or less, with 1.5 eV or more for holes, were 0.5 eV too low on average. About a fifth of the library was added after this comparison: most of its magnets, ordered alloys and semimetals, every crystal of over 24 atoms, and those with Pr, Nd or a noble gas. Eleven electron barriers with those metals, seven of them Cr's, were then 0.77 eV off, or 0.43 without Cr on BN, which was 2.2 eV too low. Three more were stopped unfinished.", "properties": {"electron barrier": {"bar": "missed, with an error in a change of substrate of 0.63 eV, against a bar of 0.40 and 1.31 for predicting no change", "least_change_taken_as_resolved": "0.65 eV"}, "hole barrier": {"bar": "missed, with an error in a change of substrate of 0.80 eV, against a bar of 0.40 and 1.71 for predicting no change", "least_change_taken_as_resolved": "0.8 eV"}}, "failed": {"a barrier's change between two metals on one substrate": "an error of 0.44 eV, against a bar of 0.40 and 0.38 for predicting no change", "work of separation": "an error in a change of 1.04 J/m², against a bar of 0.45 and 0.54 for predicting no change"}}, "known_limit": "Against measurements of liquid metals on crystals with a gap, this method's works of separation did worse than predicting no change. They are those of ideal, clean faces, and can be many times the measured ones, above all on diamond, SiC and nitrides. Our DFT code often warns that a k-mesh, which is shifted off Γ, lacks the crystal's symmetry. For 107 bulk crystals with that warning, the HSE06 gaps were within 0.1 eV of VASP's. Its effect on the slabs is untested.", "warnings": ["Nothing tests how far the two crystals would react in time, or whether this interface could be grown. Other faces, endings or oxygen contents can give very different values."], "caution": "Some of these results are doubtful; see the notes after them.", "substrate": {"formula": "CuAlO2", "space_group": "R-3m", "lattice_lengths_A": [2.834, 2.834, 16.945], "face": "(01-12)", "cells_in_the_ending": 1, "outer_planes_before_relaxing": "O, CuAl at 0.5 Å, O at 1.0 Å, O at 2.4 Å", "on_the_relaxed_bare_face": "each element's outermost atom lies at a depth of 0.0 Å for O, 0.5 Å for Cu and 0.6 Å for Al", "hse06_gap_eV": 3.5, "r2scan_rvv10_gap_without_spin_orbit_coupling_eV": 2.24, "spin_orbit_coupling_included": true, "bare_ionisation_energy_eV": 5.93, "bare_electron_affinity_eV": 2.43}, "film": {"formula": "ZrAl3", "space_group": "I4/mmm", "lattice_lengths_A": [3.994, 3.994, 17.179], "face": "(001)", "cells_in_the_ending": 1, "outer_planes_before_relaxing": "Al₂, ZrAl at 2.2 Å", "on_the_relaxed_bare_face": "each element's outermost atom lies at a depth of 0.0 Å for Al and 2.1 Å for Zr", "note": "The lattice lengths are the unstrained crystal's, and the bare levels the strained film's.", "bare_work_function_eV": 4.33}, "fit": "2 cells of ZrAl₃(001) on 2 of CuAlO₂(01-12), with [110] along [2-1-10], in 33.3 Å² and 96 atoms; the film is strained by +4.1% and +0.4% in the plane and −1.3% along its normal", "values": {"electron_barrier_eV": 1.59, "hole_barrier_eV": 1.91, "work_of_separation_J_per_m2": 1.67, "shortest_distance_across_A": 1.84, "interface_dipole_eV": 0.31}, "standard_errors": {}, "definitions": {"electron_barrier_eV": "The substrate's conduction edge less the Fermi level.", "hole_barrier_eV": "The Fermi level less the substrate's valence edge.", "work_of_separation_J_per_m2": "The energy to part the interface into two relaxed slabs, with the film still strained.", "shortest_distance_across_A": "The shortest distance between an atom of the substrate and one of the film.", "interface_dipole_eV": "How far joining raises the film's levels against the substrate's, from where a common vacuum level puts them."}, "search": ["the learned potential PET-MAD, with D3's dispersion, relaxed 32 placings of 2 pairs of endings, and has a work of separation of 1.73 J/m² for this one", "CuAlO₂ ends, before relaxing and in one cell of its face, in O, CuAl at 0.5 Å, O at 1.0 Å, O at 2.4 Å", "ZrAl₃ ends, before relaxing and in one cell of its face, in Al₂, ZrAl at 2.2 Å"], "other_endings": ["in the same DFT with ZrAl₃ ending in ZrAl, Al₂ at 2.2 Å, which ranks 0.23 J/m² behind: electron barrier 1.43 eV, hole barrier 2.07 eV, dipole +0.37 eV and work of separation 1.44 J/m², with a bare work function of 4.23 eV for ZrAl₃ and Al–O nearest across (its joined cell's furthest atom, of Cu, moved 0.75 Å)"], "bonding": "shortest distance across 1.84 Å (Al–O, the film's atom first); contacts within 1.17 times their covalent radii and 0.7 Å of both atoms' shortest: Al–O 6.0 per nm² at 1.84 Å, Al–Cu 12.0 per nm² at 2.34–2.53 Å", "structure": {"cell_A": [[5.669, 0.0, 0.0], [0.0, 5.881, 0.0], [0.0, 0.0, 48.0]], "symbols": "O Cu Al O O Cu Al O O Cu Al O O Cu Al O O Cu Al O O Cu Al O O Cu Al O O Cu Al O O Cu Al O O Cu Al O O Cu Al O O Cu Al O O Cu Al O O Cu Al O O Cu Al O O Cu Al O Al Zr Al Al Zr Al Al Al Al Zr Al Al Zr Al Al Al Al Zr Al Al Zr Al Al Al Al Zr Al Al Zr Al Al Al", "substrate_atoms": 64, "positions_from_the_learned_potential_A": [[1.42, 2.82, 6.83], [1.42, 1.03, 7.32], [5.67, 3.79, 7.4], [1.42, 5.09, 7.74], [5.67, 3.54, 9.23], [0.0, 1.75, 9.7], [1.42, 4.71, 9.67], [5.67, 5.85, 10.18], [1.42, 4.25, 11.53], [1.42, 2.47, 12.04], [0.0, 5.41, 12.04], [1.42, 0.68, 12.56], [0.0, 4.94, 13.88], [0.0, 3.15, 14.4], [1.42, 0.21, 14.4], [0.0, 1.36, 14.92], [1.42, 5.62, 16.24], [1.42, 3.83, 16.76], [0.0, 0.89, 16.76], [1.42, 2.04, 17.27], [0.0, 0.42, 18.59], [0.0, 4.51, 19.11], [1.42, 1.57, 19.11], [0.0, 2.73, 19.65], [1.42, 1.1, 20.96], [1.42, 5.19, 21.45], [5.67, 2.23, 21.47], [1.42, 3.42, 22.03], [5.65, 1.74, 23.3], [5.12, 0.33, 24.72], [1.45, 2.89, 23.81], [0.07, 3.83, 24.6], [4.25, 2.82, 6.83], [4.25, 1.03, 7.32], [2.83, 3.79, 7.4], [4.25, 5.09, 7.74], [2.83, 3.54, 9.23], [2.84, 1.75, 9.7], [4.25, 4.71, 9.67], [2.83, 5.85, 10.18], [4.25, 4.25, 11.53], [4.25, 2.47, 12.04], [2.83, 5.41, 12.04], [4.25, 0.68, 12.56], [2.83, 4.94, 13.88], [2.83, 3.15, 14.4], [4.25, 0.21, 14.4], [2.83, 1.36, 14.92], [4.25, 5.62, 16.24], [4.25, 3.83, 16.76], [2.83, 0.89, 16.76], [4.25, 2.04, 17.27], [2.83, 0.42, 18.59], [2.83, 4.51, 19.11], [4.25, 1.57, 19.11], [2.83, 2.73, 19.65], [4.25, 1.11, 20.95], [4.26, 5.2, 21.45], [2.83, 2.24, 21.47], [4.26, 3.43, 22.02], [2.84, 1.76, 23.28], [2.24, 0.44, 24.74], [4.28, 2.91, 23.79], [2.89, 3.8, 24.66], [4.78, 2.65, 41.17], [4.78, 5.59, 40.98], [0.54, 1.18, 39.05], [3.37, 1.19, 39.05], [4.79, 5.59, 37.05], [4.79, 2.65, 36.87], [0.54, 1.18, 34.82], [3.37, 1.18, 34.81], [4.79, 5.59, 32.71], [4.79, 2.65, 32.58], [3.37, 1.21, 30.59], [0.53, 1.19, 30.59], [4.78, 2.71, 28.54], [4.79, 5.62, 28.6], [3.56, 1.07, 26.59], [0.69, 1.17, 26.57], [1.95, 5.6, 41.17], [1.95, 2.65, 40.98], [3.37, 4.12, 39.05], [0.54, 4.13, 39.05], [1.96, 2.65, 37.05], [1.96, 5.59, 36.87], [3.37, 4.12, 34.82], [0.54, 4.12, 34.81], [1.95, 2.65, 32.71], [1.95, 5.59, 32.58], [0.54, 4.1, 30.61], [3.37, 4.12, 30.6], [1.95, 5.52, 28.63], [1.95, 2.64, 28.46], [0.28, 4.3, 26.38], [3.21, 4.17, 26.43]], "relaxed_positions_A": [[1.42, 2.82, 6.83], [1.42, 1.03, 7.32], [5.67, 3.79, 7.4], [1.42, 5.09, 7.74], [5.67, 3.54, 9.23], [0.0, 1.75, 9.7], [1.42, 4.71, 9.67], [5.67, 5.85, 10.18], [1.42, 4.25, 11.53], [1.42, 2.47, 12.04], [0.0, 5.41, 12.04], [1.42, 0.68, 12.56], [0.0, 4.94, 13.88], [0.0, 3.15, 14.4], [1.42, 0.21, 14.4], [0.0, 1.36, 14.92], [1.42, 5.62, 16.24], [1.42, 3.83, 16.76], [0.0, 0.89, 16.76], [1.42, 2.04, 17.27], [0.0, 0.42, 18.59], [0.0, 4.51, 19.11], [1.42, 1.57, 19.11], [0.0, 2.73, 19.64], [1.41, 1.09, 20.95], [1.41, 5.17, 21.43], [5.67, 2.23, 21.48], [1.41, 3.42, 22.03], [5.63, 1.74, 23.29], [5.21, 0.34, 24.72], [1.44, 2.85, 23.83], [0.07, 3.84, 24.59], [4.25, 2.82, 6.83], [4.25, 1.03, 7.32], [2.83, 3.79, 7.4], [4.25, 5.09, 7.74], [2.83, 3.54, 9.23], [2.84, 1.75, 9.7], [4.25, 4.71, 9.67], [2.83, 5.85, 10.18], [4.25, 4.25, 11.53], [4.25, 2.47, 12.04], [2.83, 5.41, 12.04], [4.25, 0.68, 12.56], [2.83, 4.94, 13.88], [2.83, 3.15, 14.4], [4.25, 0.21, 14.4], [2.83, 1.36, 14.92], [4.25, 5.62, 16.24], [4.25, 3.83, 16.76], [2.83, 0.89, 16.76], [4.25, 2.04, 17.27], [2.83, 0.42, 18.59], [2.83, 4.51, 19.11], [4.25, 1.57, 19.11], [2.83, 2.73, 19.64], [4.25, 1.1, 20.94], [4.25, 5.19, 21.41], [2.83, 2.24, 21.48], [4.25, 3.44, 22.0], [2.84, 1.76, 23.28], [2.35, 0.39, 24.77], [4.27, 2.92, 23.78], [2.89, 3.83, 24.64], [4.85, 2.63, 41.22], [4.85, 5.56, 41.03], [0.6, 1.16, 39.1], [3.44, 1.16, 39.1], [4.86, 5.56, 37.11], [4.85, 2.63, 36.93], [0.6, 1.15, 34.87], [3.44, 1.16, 34.87], [4.85, 5.56, 32.77], [4.85, 2.62, 32.63], [3.43, 1.17, 30.63], [0.6, 1.15, 30.63], [4.86, 2.66, 28.54], [4.86, 5.59, 28.62], [3.66, 1.07, 26.58], [0.81, 1.19, 26.54], [2.01, 5.57, 41.22], [2.01, 2.62, 41.03], [3.44, 4.1, 39.1], [0.6, 4.1, 39.1], [2.02, 2.62, 37.11], [2.02, 5.57, 36.93], [3.44, 4.09, 34.87], [0.6, 4.1, 34.87], [2.02, 2.62, 32.77], [2.02, 5.56, 32.63], [0.61, 4.07, 30.63], [3.44, 4.1, 30.63], [2.01, 5.52, 28.63], [2.03, 2.6, 28.51], [0.33, 4.29, 26.36], [3.23, 4.16, 26.41]], "largest_force_eV_per_A": 0.052}, "notes_on_the_results": {"warnings": ["The crystals have begun to react or mix, and the values include that. These atoms have lost at least half of their shortest bonds to their own crystal, and are bonded to the other: 2 Cu of CuAlO₂ (from O to Al)."]}, "run_times": ["structure search with the learned potential PET-MAD and D3 (96 atoms): 238 s on 16 vCPUs (AMD EPYC).", "r²SCAN+rVV10 potentials and edges of a bulk crystal in our DFT code (4 atoms): 5 s on 16 vCPUs (AMD EPYC).", "HSE06 band edges of a bulk crystal in our DFT code (4 atoms): 6 s on 16 vCPUs (AMD EPYC).", "r²SCAN+rVV10 relaxation of a slab in our DFT code, 5 runs (32 to 96 atoms): 26 to 446 s each on 16 vCPUs (AMD EPYC, Intel Xeon).", "r²SCAN+rVV10 single point of a slab in our DFT code, 5 runs (32 to 96 atoms): 22 to 180 s each on 16 vCPUs (AMD EPYC, Intel Xeon)."]}